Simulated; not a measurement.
{"formula": "TiFe4Al8", "space_group": "I4/mmm", "property": "magnetic ground state among collinear orders", "method": {"name": "r²SCAN", "program": "dft", "known_error": "On metals of V to Ni other than oxides and halides in our tests, it told rightly whether a magnet has a net moment or is an antiferromagnet in 82 of 96, made strong magnets' net moments 14% too large on average, and gave moments to 13 of 22 that have no magnetic order. Its competing phases and elements may have used one too. Put on one zero, their energies agreed within 0.13 meV per atom in nine of ten, but about one magnetic run in fifty ended in another state."}, "notes": ["The moments are spins alone, and a site's is that within a sphere whose radius is about 0.4 of its atom's shortest bond.", "A label such as Al2 counts that element's sites, in the structure's order.", "Moments that are too large can reverse the polarisation's sign, as they do in iron.", "In our tests r²SCAN made most magnetic metals' net moments too large, a few by over half. A weak moment can be several times too large, and even a large one may not be real."], "caution": "Some of these results are doubtful; see the notes after them.", "structure": {"cell": {"a": 8.538, "c": 4.941}, "sites": [["Ti", "2a", 0, 0, 0], ["Fe", "8f", 0.25, 0.25, 0.25], ["Al", "8i", 0.3337, 0, 0], ["Al", "8j", 0.2845, 0.5, 0]], "relaxed_in": "r²SCAN", "starting_structure": "a guess, made by putting other elements into another crystal's structure, and relaxing or resizing it with learned potentials"}, "values": {"magnetic_order": "ferrimagnetic", "kind_of_order_is_decided_in_this_method": true, "net_moment_μB_per_formula_unit": 5.89, "magnetisation_T": 0.38, "site_moments_μB": {"Ti": -0.86, "Fe": 1.88, "Al2": -0.04}, "spin_polarisation_at_fermi_level_percent": -26, "list_of_orders": [{"order": "the ground state's order (spins opposed in none of the Fe–Fe pairs at 2.47 Å, all of the Fe–Ti pairs at 3.26 Å and none of the Fe–Fe pairs at 4.27 Å)", "energy_meV_per_magnetic_atom": 0}, {"order": "spins opposed in none of the Fe–Fe pairs at 2.47 Å, half of the Fe–Ti pairs at 3.26 Å and all of the Fe–Fe pairs at 4.27 Å (0.3 μB on Ti)", "energy_meV_per_magnetic_atom": 33}, {"order": "spins opposed in none of the Fe–Fe pairs at 2.47 Å, half of the Fe–Ti pairs at 3.26 Å and half of the Fe–Fe pairs at 4.27 Å (0.3 μB on Ti)", "energy_meV_per_magnetic_atom": 41}, {"order": "spins opposed in all of the Fe–Fe pairs at 2.47 Å and all at 4.27 Å (no moment on Ti)", "energy_meV_per_magnetic_atom": 354}]}, "ground_state": {"method": "r²SCAN", "program": "dft", "energy_above_hull_meV_per_atom": 0}, "notes_on_the_results": {"notes": ["By their coarse meshes of k-points, the list's energies can be several meV off.", "The polarisation is averaged over about 0.1 eV, and is negative since it favours the minority spin.", "This is the lowest state found from 17 collinear starts. The list's distances and energies, per Fe, are from rougher runs with fewer k-points, on the structure relaxed from parallel spins. Some spins of a parallel start turned over by themselves, so there is no relaxed parallel state to compare with. The list leaves out further states, from +148 up."]}}